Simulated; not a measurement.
{"formula": "CrNbTe5", "space_group": "P2_1/m", "property": "Bader charges", "method": {"name": "r²SCAN+rVV10, with Bader's analysis of the density", "program": "our DFT code", "known_error": "In our tests on over 100 crystals, our DFT code's and VASP's mean charges of an element differed by 0.01 e in the median, and by about 0.3 e at most, in perchlorates, where our DFT code's match a calculation with all the electrons."}, "notes": ["Sites are numbered by element in the order of the structure's list, and are given only where an element's atoms differ by 0.05 e or more.", "A Bader charge is not an oxidation state: in a salt it's usually smaller, and in an alloy it also counts how the atoms share the space.", "Our own script averages the atoms' charges, and gives any maximum of the density on a bond between two like atoms of a non-metal or metalloid to those atoms.", "Electrons between the atoms, as in an electride, count as an atom's unless the density has a maximum there.", "The values leave out spin–orbit coupling.", "The remaining notes are on the crystal's structure and ground state.", "r²SCAN+rVV10 can give a metal moments that are too large, or that the real one lacks, and can choose the wrong order."], "caution": "The crystal's structure or ground state is in some doubt; see the notes after the results.", "values": {"mean_charges_e": {"Cr": 0.98, "Nb": 1.28, "Te": -0.45}, "charges_of_unlike_sites_e": {"Te1": -0.6, "Te2": -0.62, "Te3": -0.26, "Te4": -0.22, "Te5": -0.56}, "mean_basin_volumes_Å3": {"Cr": 12.1, "Nb": 15.0, "Te": 33.2}}, "structure": {"cell": {"a": 9.992, "b": 3.766, "c": 11.354, "beta": 115.48}, "sites": [["Cr", "2e", 0.0705, 0.25, 0.388], ["Nb", "2e", 0.7654, 0.25, 0.8723], ["Te", "2e", 0.022, 0.25, 0.1335], ["Te", "2e", 0.1385, 0.25, 0.646], ["Te", "2e", 0.3277, 0.25, 0.9851], ["Te", "2e", 0.4693, 0.25, 0.2544], ["Te", "2e", 0.7236, 0.25, 0.5951]], "relaxed_in": "r²SCAN+rVV10", "starting_structure": "a guess, made by putting other elements into another crystal's structure, and relaxing or resizing it with learned potentials"}, "ground_state": {"method": "r²SCAN+rVV10", "program": "our DFT code", "energy_above_hull_meV_per_atom": 3, "magnetic_order": "antiferromagnetic"}, "notes_on_the_results": {"notes": ["The remaining notes are on the crystal's structure and ground state.", "The ground state's bands, in r²SCAN+rVV10, touch or overlap only slightly, and that functional can close a real gap."]}, "run_times": {"this_property": ["Our DFT code, r²SCAN+rVV10 single point with Bader charges (28 atoms, 120 k-points, spin-polarised): 1.8 min on 16 vCPUs (AMD EPYC)."]}}